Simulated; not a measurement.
{"material": "Cmcm TiSi₂(010) on Pa-3 MgTe₂(100)", "family": "metals on semiconductors and insulators", "design": {"substrate": "MgTe2", "film": "TiSi2 Cmcm", "fit": 1}, "method": "One abrupt interface between two stoichiometric slabs in vacuum, at 0 K, with the film strained to the substrate. Indices are on the axes of each space group's standard setting. Each crystal was relaxed beforehand in r²SCAN+rVV10 in VASP. The learned potential PET-MAD ranked its faces and endings, and with D3 chose the arrangement, and but for magnetic metals and some other magnets set the film's thinning and inner displacements and each slab's far face, which DFT holds as they are. r²SCAN+rVV10 in our DFT code (PAW, 480 eV, dipole correction) relaxed up to 6 Å on each side of the interface, and the same atoms of each slab alone, for up to three pairs of endings. The values are those of the pair with the highest work of separation less the cost of its two cuts, which is the potential's less what the bare slabs gain in DFT. Band edges are those of the unstrained bulk crystals in HSE06, plus any spin–orbit shift from r²SCAN in VASP, lined up by the atoms' potentials in each slab's middle, and followed to the interface along any field there.", "check_against_measurements": {"summary": "The barriers were compared with published measurements on 249 pairs, whatever face was measured and with a pair's two barriers related by its measured gap, and were 0.45 eV off for electrons and 0.53 for holes (root mean square), with the largest misses on wide gaps. Their differences between two substrates under one metal beat predicting none, though for electrons only narrowly without the gaps of over 5 eV, but those between two metals on one substrate didn't: they were 0.44 eV off against 0.38, though 70% of those measured at 0.2 eV or more had the right sign. The works were compared with those of 62 pairs, mostly from liquid drops on ceramics or glass and then raised by 28% (the median by which the solid metals' calculated surface energies exceed their liquids' measured surface tensions), and were 0.76 J/m² too high on average, most of all on nitrides, SiC and diamond, and their differences were worse than predicting none (1.04 against 0.54 J/m²). The dipole is unchecked. Where two metals' barriers were calculated to differ by 0.65 eV or more, the measured difference was typically a third of that, so a ranking of metals is the calculation's, and may not hold in real contacts. The 25 electron barriers that were calculated at 0.6 eV or less, with 1.5 eV or more for holes, were 0.5 eV too low on average. About a fifth of the library was added after this comparison: most of its magnets, ordered alloys and semimetals, every crystal of over 24 atoms, and those with Pr, Nd or a noble gas. Eleven electron barriers with those metals, seven of them Cr's, were then 0.77 eV off, or 0.43 without Cr on BN, which was 2.2 eV too low. Three more were stopped unfinished.", "properties": {"electron barrier": {"bar": "missed, with an error in a change of substrate of 0.63 eV, against a bar of 0.40 and 1.31 for predicting no change", "least_change_taken_as_resolved": "0.65 eV"}, "hole barrier": {"bar": "missed, with an error in a change of substrate of 0.80 eV, against a bar of 0.40 and 1.71 for predicting no change", "least_change_taken_as_resolved": "0.8 eV"}}, "failed": {"a barrier's change between two metals on one substrate": "an error of 0.44 eV, against a bar of 0.40 and 0.38 for predicting no change", "work of separation": "an error in a change of 1.04 J/m², against a bar of 0.45 and 0.54 for predicting no change"}}, "known_limit": "Against measurements of liquid metals on crystals with a gap, this method's works of separation did worse than predicting no change. They are those of ideal, clean faces, and can be many times the measured ones, above all on diamond, SiC and nitrides.", "warnings": ["Nothing tests how far the two crystals would react in time, or whether this interface could be grown. Other faces, endings or oxygen contents can give very different values."], "caution": "Some of these results are doubtful; see the notes after them.", "substrate": {"formula": "MgTe2", "space_group": "Pa-3", "lattice_lengths_A": [7.043, 7.043, 7.043], "face": "(100)", "cells_in_the_ending": 1, "outer_planes_before_relaxing": "Te₂, Mg₂ at 0.8 Å, Te₂ at 1.6 Å", "on_the_relaxed_bare_face": "each element's outermost atom lies at a depth of 0.0 Å for Te and 1.1 Å for Mg", "hse06_gap_eV": 1.74, "r2scan_rvv10_gap_without_spin_orbit_coupling_eV": 1.33, "spin_orbit_coupling_included": true, "bare_ionisation_energy_eV": 5.51, "bare_electron_affinity_eV": 3.77}, "film": {"formula": "TiSi2", "space_group": "Cmcm", "lattice_lengths_A": [3.522, 13.501, 3.563], "face": "(010)", "cells_in_the_ending": 1, "outer_planes_before_relaxing": "Ti, Si at 0.6 Å, Si at 2.2 Å, Ti at 2.8 Å", "on_the_relaxed_bare_face": "each element's outermost atom lies at a depth of 0.0 Å for Si and 0.2 Å for Ti", "note": "The lattice lengths are the unstrained crystal's, and the bare levels the strained film's.", "bare_work_function_eV": 3.92}, "fit": "4 cells of TiSi₂(010) on 1 of MgTe₂(100), with [001] along [010], in 49.6 Å² and 90 atoms; the film is strained by +0.0% and −1.2% in the plane and +0.3% along its normal", "values": {"electron_barrier_eV": 0.33, "hole_barrier_eV": 1.41, "work_of_separation_J_per_m2": 1.28, "shortest_distance_across_A": 2.61, "interface_dipole_eV": -0.18}, "standard_errors": {}, "definitions": {"electron_barrier_eV": "The substrate's conduction edge less the Fermi level.", "hole_barrier_eV": "The Fermi level less the substrate's valence edge.", "work_of_separation_J_per_m2": "The energy to part the interface into two relaxed slabs, with the film still strained.", "shortest_distance_across_A": "The shortest distance between an atom of the substrate and one of the film.", "interface_dipole_eV": "How far joining raises the film's levels against the substrate's, from where a common vacuum level puts them."}, "search": ["the learned potential PET-MAD, with D3's dispersion, relaxed 40 placings of 3 pairs of endings, and has a work of separation of 1.49 J/m² for this one", "MgTe₂ ends, before relaxing and in one cell of its face, in Te₂, Mg₂ at 0.8 Å, Te₂ at 1.6 Å", "TiSi₂ ends, before relaxing and in one cell of its face, in Ti, Si at 0.6 Å, Si at 2.2 Å, Ti at 2.8 Å"], "other_endings": ["in the same DFT with TiSi₂ ending in Si, Ti at 0.6 Å, Si₂ at 2.6 Å, which ranks 0.34 J/m² behind: electron barrier 0.94 eV, hole barrier 0.80 eV, dipole −0.49 eV and work of separation 0.80 J/m², with a bare work function of 4.22 eV for TiSi₂ and Si–Te nearest across (its joined cell's furthest atom, of Te, moved 0.63 Å)", "in the same DFT with TiSi₂ ending in Si₂, Ti at 2.0 Å, Si at 2.6 Å, which ranks 0.43 J/m² behind: electron barrier 0.86 eV, hole barrier 0.88 eV, dipole +0.67 eV and work of separation 0.85 J/m², with a bare work function of 5.31 eV for TiSi₂ and Si–Te nearest across (its joined cell's furthest atom, of Te, moved 0.23 Å)"], "bonding": "shortest distance across 2.61 Å (Si–Te, the film's atom first); contacts within 1.17 times their covalent radii and 0.7 Å of both atoms' shortest: Si–Te 2.0 per nm² at 2.61 Å, Ti–Te 18.1 per nm² at 2.77–3.43 Å, Ti–Mg 4.0 per nm² at 3.18–3.22 Å", "structure": {"cell_A": [[7.043, 0.0, 0.0], [0.0, 7.043, 0.0], [0.0, 0.0, 50.4]], "symbols": "Te Te Mg Mg Te Te Te Te Mg Mg Te Te Te Te Mg Mg Te Te Te Te Mg Mg Te Te Te Te Mg Mg Te Te Te Te Mg Mg Te Te Te Te Mg Mg Te Te Si Si Ti Si Si Ti Si Si Ti Si Si Ti Si Si Ti Si Si Ti Si Si Ti Si Si Ti Si Si Ti Si Si Ti Si Si Ti Si Si Ti Si Si Ti Si Si Ti Si Si Ti Si Si Ti", "substrate_atoms": 42, "positions_from_the_learned_potential_A": [[4.35, 6.11, 7.1], [6.22, 2.59, 7.1], [6.91, 7.02, 8.18], [3.66, 3.49, 8.18], [2.73, 0.72, 8.63], [0.8, 4.24, 8.63], [4.34, 4.35, 10.76], [6.22, 0.83, 10.77], [0.04, 3.55, 11.45], [3.48, 0.03, 11.45], [2.72, 2.72, 12.29], [0.8, 6.25, 12.29], [4.32, 6.25, 14.22], [6.25, 2.72, 14.22], [0.0, 0.0, 15.01], [3.52, 3.52, 15.01], [2.72, 0.8, 15.81], [0.8, 4.32, 15.81], [4.32, 4.32, 17.74], [6.25, 0.8, 17.74], [0.0, 3.52, 18.53], [3.52, 0.0, 18.53], [2.72, 2.72, 19.33], [0.8, 6.25, 19.33], [4.32, 6.25, 21.26], [6.25, 2.72, 21.26], [0.0, 0.0, 22.06], [3.52, 3.52, 22.06], [2.72, 0.8, 22.85], [0.8, 4.32, 22.85], [4.32, 4.32, 24.78], [6.25, 0.8, 24.78], [0.01, 3.53, 25.41], [3.57, 7.01, 25.61], [2.68, 2.66, 26.35], [0.84, 6.22, 26.32], [4.22, 6.14, 28.43], [5.64, 2.41, 29.55], [6.72, 7.0, 28.75], [3.29, 3.69, 28.88], [2.08, 1.13, 30.02], [0.79, 4.6, 29.65], [5.79, 6.21, 43.3], [0.51, 4.44, 43.29], [5.79, 4.44, 41.26], [0.51, 6.2, 40.78], [5.79, 2.68, 39.15], [0.51, 4.44, 38.53], [5.8, 4.45, 36.57], [0.51, 6.21, 36.55], [5.79, 6.17, 34.58], [0.53, 4.46, 33.85], [5.72, 4.53, 32.28], [0.46, 2.71, 31.79], [2.27, 6.21, 43.3], [4.03, 4.44, 43.29], [2.27, 4.44, 41.26], [4.03, 6.2, 40.78], [2.27, 2.68, 39.15], [4.03, 4.44, 38.53], [2.27, 4.45, 36.56], [4.03, 6.2, 36.55], [2.27, 6.2, 34.61], [4.01, 4.46, 33.91], [2.33, 4.43, 32.19], [4.04, 2.6, 31.83], [5.79, 2.69, 43.3], [0.51, 0.92, 43.29], [5.79, 0.92, 41.26], [0.51, 2.68, 40.78], [5.79, 6.2, 39.15], [0.51, 0.92, 38.53], [5.79, 0.93, 36.57], [0.51, 2.69, 36.54], [5.79, 2.71, 34.57], [0.45, 0.91, 34.05], [5.8, 0.85, 32.31], [0.58, 6.22, 31.85], [2.27, 2.69, 43.3], [4.03, 0.92, 43.29], [2.27, 0.92, 41.26], [4.03, 2.68, 40.78], [2.27, 6.2, 39.15], [4.03, 0.92, 38.53], [2.27, 0.93, 36.59], [4.04, 2.69, 36.54], [2.27, 2.68, 34.59], [4.09, 0.9, 34.02], [2.25, 0.93, 32.63], [3.94, 6.31, 31.68]], "relaxed_positions_A": [[4.35, 6.11, 7.1], [6.22, 2.59, 7.1], [6.91, 7.02, 8.18], [3.66, 3.49, 8.18], [2.73, 0.72, 8.63], [0.8, 4.24, 8.63], [4.34, 4.35, 10.76], [6.22, 0.83, 10.77], [0.04, 3.55, 11.45], [3.48, 0.03, 11.45], [2.72, 2.72, 12.29], [0.8, 6.25, 12.29], [4.32, 6.25, 14.22], [6.25, 2.72, 14.22], [0.0, 0.0, 15.01], [3.52, 3.52, 15.01], [2.72, 0.8, 15.81], [0.8, 4.32, 15.81], [4.32, 4.32, 17.74], [6.25, 0.8, 17.74], [0.0, 3.52, 18.53], [3.52, 0.0, 18.53], [2.72, 2.72, 19.33], [0.8, 6.25, 19.33], [4.32, 6.25, 21.26], [6.25, 2.72, 21.26], [0.0, 0.0, 22.06], [3.52, 3.52, 22.06], [2.72, 0.8, 22.85], [0.8, 4.32, 22.85], [4.32, 4.32, 24.78], [6.25, 0.8, 24.78], [0.01, 3.54, 25.47], [3.55, 7.01, 25.65], [2.68, 2.67, 26.37], [0.81, 6.25, 26.37], [4.22, 6.13, 28.33], [5.64, 2.44, 29.49], [6.69, 7.0, 28.9], [3.28, 3.7, 28.96], [2.17, 1.04, 30.04], [0.77, 4.58, 29.61], [5.81, 6.2, 43.34], [0.53, 4.44, 43.33], [5.81, 4.44, 41.31], [0.53, 6.2, 40.82], [5.81, 2.68, 39.2], [0.53, 4.44, 38.57], [5.81, 4.44, 36.59], [0.53, 6.19, 36.58], [5.81, 6.16, 34.58], [0.57, 4.44, 33.85], [5.77, 4.51, 32.31], [0.49, 2.68, 31.81], [2.29, 6.2, 43.34], [4.05, 4.44, 43.33], [2.29, 4.44, 41.31], [4.05, 6.2, 40.82], [2.29, 2.68, 39.2], [4.05, 4.44, 38.57], [2.29, 4.44, 36.59], [4.05, 6.19, 36.58], [2.29, 6.21, 34.6], [4.02, 4.44, 33.9], [2.36, 4.4, 32.17], [4.1, 2.6, 31.83], [5.81, 2.68, 43.34], [0.53, 0.92, 43.33], [5.81, 0.91, 41.31], [0.53, 2.68, 40.82], [5.81, 6.2, 39.2], [0.53, 0.92, 38.57], [5.81, 0.92, 36.59], [0.53, 2.68, 36.58], [5.81, 2.71, 34.58], [0.46, 0.91, 34.03], [5.84, 0.82, 32.28], [0.62, 6.2, 31.86], [2.29, 2.68, 43.34], [4.05, 0.92, 43.33], [2.29, 0.91, 41.31], [4.05, 2.68, 40.82], [2.29, 6.2, 39.2], [4.05, 0.92, 38.57], [2.29, 0.92, 36.61], [4.05, 2.68, 36.58], [2.28, 2.67, 34.61], [4.13, 0.91, 34.0], [2.28, 0.94, 32.65], [3.99, 6.27, 31.75]], "largest_force_eV_per_A": 0.039}, "notes_on_the_results": {"warnings": ["The joined cell has rearranged, moving an atom of Te in MgTe₂ by 1.4 Å, and another search could end elsewhere."]}, "run_times": ["structure search with the learned potential PET-MAD and D3 (90 atoms): 116 s on 16 vCPUs (AMD EPYC).", "r²SCAN+rVV10 potentials and edges of a bulk crystal in our DFT code (12 atoms): 6 s on 16 vCPUs (AMD EPYC).", "HSE06 band edges of a bulk crystal in our DFT code (12 atoms): 18 s on 16 vCPUs (AMD EPYC).", "r²SCAN+rVV10 relaxation of a slab in our DFT code, 7 runs (42 to 90 atoms): 25 to 611 s each on 16 vCPUs (AMD EPYC, Intel Xeon).", "r²SCAN+rVV10 single point of a slab in our DFT code, 7 runs (42 to 90 atoms): 50 to 438 s each on 16 vCPUs (Intel Xeon)."]}